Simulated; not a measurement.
{"material": "Pna2₁ ZnSiN₂(010) on F-43m BAs(110)", "family": "junctions of semiconductors and insulators", "design": {"substrate": "BAs", "film": "ZnSiN2", "fit": 1}, "method": "One abrupt interface between two stoichiometric slabs in vacuum, at 0 K, with the film strained to the substrate. Indices are on the axes of each space group's standard setting. Each crystal was relaxed beforehand in r²SCAN+rVV10 in VASP. The learned potential PET-MAD ranked its faces and endings, and with D3 chose the arrangement, and but for magnetic metals and some other magnets set the film's thinning and inner displacements and each slab's far face, which DFT holds as they are. r²SCAN+rVV10 in our DFT code (PAW, 480 eV, dipole correction) relaxed up to 6 Å on each side of the interface, and the same atoms of each slab alone, for up to three pairs of endings. The values are those of the pair with the highest work of separation less the cost of its two cuts, which is the potential's less what the bare slabs gain in DFT. Band edges are those of the unstrained bulk crystals in HSE06, plus any spin–orbit shift from r²SCAN in VASP, lined up by the atoms' potentials in each slab's middle, and followed to the interface along any field there.", "check_against_measurements": {"summary": "The valence offsets were compared with published measurements on 103 pairs, whatever face was measured, and the conduction offsets on 40, many of them derived from measured gaps. They were 0.91 and 0.93 eV off (root mean square). Half of the valence offsets were within 0.38 eV, but 19 missed by over 1 eV, and the worst by 3.9 eV. Sorted afterwards, those with a face that is said to be made neutral by a partly filled plane, or with a warning of a field, did no better than predicting no change, and those with a gap of over 6 eV were about 1.2 eV off. The work and the dipole are unchecked. About a fifth of the library was added after this comparison: most of its magnets, ordered alloys and semimetals, every crystal of over 24 atoms, and those with Pr, Nd or a noble gas.", "properties": {"valence offset": {"bar": "missed, with a mean error in a change of 0.92 eV, against a bar of 0.35 and 1.76 for predicting no change", "least_change_taken_as_resolved": "0.95 eV"}, "conduction offset": {"bar": "missed, with a mean error in a change of 0.70 eV, against a bar of 0.35 and 1.42 for predicting no change", "least_change_taken_as_resolved": "0.95 eV"}}}, "known_limit": "Our DFT code often warns that a k-mesh, which is shifted off Γ, lacks the crystal's symmetry. For 107 bulk crystals with that warning, the HSE06 gaps were within 0.1 eV of VASP's. Its effect on the slabs is untested.", "warnings": ["Nothing tests how far the two crystals would react in time, or whether this interface could be grown. Other faces, endings or oxygen contents can give very different values."], "substrate": {"formula": "BAs", "space_group": "F-43m", "lattice_lengths_A": [4.78, 4.78, 4.78], "face": "(110)", "cells_in_the_ending": 1, "outer_planes_before_relaxing": "BAs, BAs at 1.7 Å", "on_the_relaxed_bare_face": "each element's outermost atom lies at a depth of 0.0 Å for As and 0.5 Å for B", "hse06_gap_eV": 1.75, "r2scan_rvv10_gap_without_spin_orbit_coupling_eV": 1.34, "spin_orbit_coupling_included": true, "bare_ionisation_energy_eV": 5.45, "bare_electron_affinity_eV": 3.7}, "film": {"formula": "ZnSiN2", "space_group": "Pna2_1", "lattice_lengths_A": [5.229, 6.244, 5.019], "face": "(010)", "cells_in_the_ending": 1, "outer_planes_before_relaxing": "ZnSiN, N at 0.3 Å, ZnSiN at 1.7 Å, N at 1.9 Å", "on_the_relaxed_bare_face": "each element's outermost atom lies at a depth of 0.0 Å for N, 0.3 Å for Zn and 0.5 Å for Si", "note": "The lattice lengths are the unstrained crystal's, and the bare levels the strained film's.", "hse06_gap_eV": 4.88, "r2scan_rvv10_gap_without_spin_orbit_coupling_eV": 3.86, "spin_orbit_coupling_included": true, "bare_ionisation_energy_eV": 7.1, "bare_electron_affinity_eV": 2.22}, "fit": "2 cells of ZnSiN₂(010) on 3 of BAs(110), with [001] along [001], in 48.5 Å² and 180 atoms; the film is strained by −3.0% and −4.8% in the plane and +3.2% along its normal", "values": {"valence_offset_eV": -2.31, "conduction_offset_eV": 0.81, "work_of_separation_J_per_m2": 1.87, "shortest_distance_across_A": 1.46, "interface_dipole_eV": -0.66, "alignment": "straddling (type I), with the lower conduction edge in BAs and the higher valence edge in BAs"}, "standard_errors": {"work_of_separation_J_per_m2": 0.12, "valence_offset_eV": 0.11, "conduction_offset_eV": 0.11, "interface_dipole_eV": 0.1, "shortest_distance_across_A": 0.01}, "definitions": {"valence_offset_eV": "The film's valence edge less the substrate's.", "conduction_offset_eV": "The film's conduction edge less the substrate's.", "work_of_separation_J_per_m2": "The energy to part the interface into two relaxed slabs, with the film still strained.", "shortest_distance_across_A": "The shortest distance between an atom of the substrate and one of the film.", "interface_dipole_eV": "How far joining raises the film's levels against the substrate's, from where a common vacuum level puts them.", "standard_errors": "Rough allowances for tied endings, a field in a slab, charge in r²SCAN's bands or a semimetal's gap on the k-mesh. They aren't statistical, and leave out the method's own error."}, "search": ["the learned potential PET-MAD, with D3's dispersion, relaxed 32 placings of 2 pairs of endings, and has a work of separation of 1.83 J/m² for this one", "BAs ends, before relaxing and in one cell of its face, in BAs, BAs at 1.7 Å", "ZnSiN₂ ends, before relaxing and in one cell of its face, in ZnSiN, N at 0.3 Å, ZnSiN at 1.7 Å, N at 1.9 Å"], "other_endings": ["in the same DFT with ZnSiN₂ ending in another arrangement of the same planes, which ranks 0.12 J/m² behind: valence offset −2.52 eV, conduction offset +0.60 eV, dipole −0.86 eV and work of separation 1.63 J/m², with a bare ionisation energy of 7.11 eV for ZnSiN₂ and N–B nearest across (its joined cell's furthest atom, of Zn, moved 1.25 Å; less sure, for a rearranged joined cell)", "another pair of endings ties with the first, in this ranking or in the potential's alone, so its values could have come first"], "bonding": "shortest distance across 1.46 Å (N–B, the film's atom first); contacts within 1.17 times their covalent radii and 0.7 Å of both atoms' shortest: N–B 4.1 per nm² at 1.46–1.53 Å, Zn–B 2.1 per nm² at 1.98 Å, N–As 2.1 per nm² at 2.17 Å, Si–As 4.1 per nm² at 2.33–2.42 Å, Zn–As 2.1 per nm² at 2.51 Å", "structure": {"cell_A": [[0.0, 4.78, 0.0], [-10.141, 0.0, 0.0], [0.0, 0.0, 56.0]], "symbols": "B As B As B As B As B As B As B As B As B As B As B As B As B As B As B As B As B As B As B As B As B As B As B As B As B As B As B As B As B As B As B As B As B As B As B As B As B As B As B As B As B As B As N Zn Si N N Si Zn N N Zn Si N N Si Zn N N Zn Si N N Si Zn N N Zn Si N N Si Zn N N Zn Si N N Si Zn N N Zn Si N N Si Zn N N Zn Si N N Si Zn N N Zn Si N N Si Zn N N Zn Si N N Si Zn N N Zn Si N N Si Zn N N Zn Si N N Si Zn N N Zn Si N N Si Zn N", "substrate_atoms": 84, "positions_from_the_learned_potential_A": [[-5.07, 2.12, 7.59], [-6.76, 1.12, 7.06], [-6.76, 4.78, 8.89], [-5.07, 3.61, 8.9], [-5.07, 2.38, 10.6], [-6.76, 1.19, 10.59], [-6.76, 0.0, 12.28], [-5.07, 3.59, 12.28], [-5.07, 2.39, 13.97], [-6.76, 1.2, 13.97], [-6.76, 0.0, 15.66], [-5.07, 3.59, 15.66], [-5.07, 2.39, 17.35], [-6.76, 1.2, 17.35], [-6.76, 4.78, 19.04], [-5.07, 3.59, 19.04], [-5.07, 2.39, 20.73], [-6.76, 1.2, 20.73], [-6.76, 0.0, 22.42], [-5.07, 3.59, 22.42], [-5.07, 2.39, 24.11], [-6.76, 1.2, 24.11], [-6.77, 0.01, 25.81], [-5.07, 3.59, 25.78], [-5.09, 2.35, 27.41], [-6.77, 1.24, 27.48], [-6.61, 0.13, 29.2], [-5.13, 3.52, 29.05], [-1.69, 2.12, 7.59], [-3.38, 1.12, 7.06], [-3.38, 4.78, 8.89], [-1.69, 3.61, 8.9], [-1.69, 2.38, 10.6], [-3.38, 1.19, 10.59], [-3.38, 0.0, 12.28], [-1.69, 3.59, 12.28], [-1.69, 2.39, 13.97], [-3.38, 1.2, 13.97], [-3.38, 0.0, 15.66], [-1.69, 3.59, 15.66], [-1.69, 2.39, 17.35], [-3.38, 1.2, 17.35], [-3.38, 4.78, 19.04], [-1.69, 3.59, 19.04], [-1.69, 2.39, 20.73], [-3.38, 1.2, 20.73], [-3.38, 0.0, 22.42], [-1.69, 3.59, 22.42], [-1.69, 2.39, 24.11], [-3.38, 1.2, 24.11], [-3.38, 4.77, 25.78], [-1.69, 3.58, 25.76], [-1.67, 2.33, 27.38], [-3.4, 1.16, 27.48], [-3.39, 4.63, 29.05], [-1.67, 3.57, 28.93], [-8.45, 2.12, 7.59], [-0.0, 1.12, 7.06], [-0.0, 4.78, 8.89], [-8.45, 3.61, 8.9], [-8.45, 2.38, 10.6], [-10.14, 1.19, 10.59], [0.0, 0.0, 12.28], [-8.45, 3.59, 12.28], [-8.45, 2.39, 13.97], [0.0, 1.2, 13.97], [0.0, 0.0, 15.66], [-8.45, 3.59, 15.66], [-8.45, 2.39, 17.35], [0.0, 1.2, 17.35], [0.0, 4.78, 19.04], [-8.45, 3.59, 19.04], [-8.45, 2.39, 20.73], [0.0, 1.2, 20.73], [0.0, 0.0, 22.42], [-8.45, 3.59, 22.42], [-8.45, 2.39, 24.11], [0.0, 1.2, 24.11], [-10.13, 4.78, 25.82], [-8.45, 3.6, 25.81], [-8.45, 2.43, 27.54], [-10.11, 1.21, 27.52], [-0.26, 0.21, 29.35], [-8.48, 3.75, 29.19], [-5.79, 3.11, 48.94], [-4.02, 2.4, 48.62], [-5.48, 4.63, 48.42], [-3.94, 0.5, 48.49], [-6.5, 0.51, 47.24], [-8.15, 0.05, 47.07], [-6.41, 2.47, 47.13], [-8.27, 3.13, 46.89], [-3.71, 0.74, 45.62], [-5.6, 0.08, 45.43], [-3.84, 2.44, 45.45], [-5.5, 2.88, 45.29], [-8.03, 2.89, 44.03], [-6.37, 2.45, 43.86], [-8.15, 0.09, 43.83], [-6.26, 0.74, 43.68], [-5.73, 3.13, 42.42], [-3.85, 2.48, 42.25], [-5.63, 0.05, 42.24], [-3.98, 0.5, 42.05], [-6.52, 0.5, 40.82], [-8.17, 0.05, 40.63], [-6.39, 2.48, 40.62], [-8.27, 3.13, 40.46], [-3.73, 0.74, 39.19], [-5.62, 0.09, 39.03], [-3.84, 2.45, 39.02], [-5.49, 2.89, 38.84], [-8.03, 2.89, 37.59], [-6.37, 2.45, 37.41], [-8.16, 0.09, 37.4], [-6.26, 0.74, 37.23], [-5.76, 3.13, 35.96], [-3.86, 2.45, 35.87], [-5.63, 0.05, 35.81], [-3.98, 0.48, 35.64], [-6.51, 0.5, 34.36], [-8.17, 0.1, 34.23], [-6.42, 2.48, 34.2], [-8.28, 3.2, 33.95], [-3.77, 0.66, 32.82], [-5.6, 0.02, 32.58], [-3.82, 2.37, 32.68], [-5.5, 2.8, 32.41], [-7.93, 2.97, 31.02], [-6.2, 2.42, 30.89], [-7.94, 0.16, 31.36], [-6.3, 0.75, 30.58], [-0.72, 3.11, 48.94], [-9.09, 2.4, 48.62], [-0.41, 4.63, 48.42], [-9.01, 0.5, 48.49], [-1.43, 0.51, 47.24], [-3.08, 0.05, 47.07], [-1.34, 2.47, 47.13], [-3.2, 3.13, 46.89], [-8.78, 0.74, 45.62], [-0.53, 0.08, 45.43], [-8.91, 2.44, 45.45], [-0.43, 2.88, 45.29], [-2.96, 2.89, 44.03], [-1.3, 2.45, 43.86], [-3.08, 0.09, 43.83], [-1.19, 0.74, 43.68], [-0.66, 3.13, 42.42], [-8.92, 2.48, 42.25], [-0.56, 0.05, 42.24], [-9.05, 0.5, 42.05], [-1.45, 0.5, 40.82], [-3.1, 0.05, 40.63], [-1.32, 2.48, 40.62], [-3.2, 3.13, 40.46], [-8.8, 0.74, 39.19], [-0.55, 0.09, 39.03], [-8.91, 2.45, 39.02], [-0.42, 2.89, 38.84], [-2.96, 2.89, 37.59], [-1.3, 2.45, 37.41], [-3.09, 0.09, 37.4], [-1.19, 0.74, 37.23], [-0.67, 3.14, 35.96], [-8.92, 2.5, 35.81], [-0.57, 0.06, 35.79], [-9.05, 0.52, 35.64], [-1.43, 0.5, 34.33], [-3.09, 4.78, 34.25], [-1.29, 2.49, 34.13], [-3.21, 3.08, 34.12], [-8.84, 0.85, 32.83], [-0.58, 0.15, 32.47], [-8.91, 2.52, 32.51], [-0.38, 2.98, 32.28], [-2.93, 2.78, 31.36], [-1.35, 2.41, 30.92], [-3.26, 0.02, 31.02], [-0.67, 0.88, 30.57]], "relaxed_positions_A": [[-5.07, 2.12, 7.59], [-6.76, 1.12, 7.06], [-6.76, 4.78, 8.89], [-5.07, 3.61, 8.9], [-5.07, 2.38, 10.6], [-6.76, 1.19, 10.59], [-6.76, 0.0, 12.28], [-5.07, 3.59, 12.28], [-5.07, 2.39, 13.97], [-6.76, 1.2, 13.97], [-6.76, 0.0, 15.66], [-5.07, 3.59, 15.66], [-5.07, 2.39, 17.35], [-6.76, 1.2, 17.35], [-6.76, 4.78, 19.04], [-5.07, 3.59, 19.04], [-5.07, 2.39, 20.73], [-6.76, 1.2, 20.73], [-6.76, 0.0, 22.42], [-5.07, 3.59, 22.42], [-5.07, 2.39, 24.11], [-6.76, 1.2, 24.11], [-6.77, 0.0, 25.81], [-5.07, 3.59, 25.79], [-5.08, 2.36, 27.44], [-6.76, 1.23, 27.49], [-6.61, 0.13, 29.25], [-5.1, 3.52, 29.09], [-1.69, 2.12, 7.59], [-3.38, 1.12, 7.06], [-3.38, 4.78, 8.89], [-1.69, 3.61, 8.9], [-1.69, 2.38, 10.6], [-3.38, 1.19, 10.59], [-3.38, 0.0, 12.28], [-1.69, 3.59, 12.28], [-1.69, 2.39, 13.97], [-3.38, 1.2, 13.97], [-3.38, 0.0, 15.66], [-1.69, 3.59, 15.66], [-1.69, 2.39, 17.35], [-3.38, 1.2, 17.35], [-3.38, 4.78, 19.04], [-1.69, 3.59, 19.04], [-1.69, 2.39, 20.73], [-3.38, 1.2, 20.73], [-3.38, 0.0, 22.42], [-1.69, 3.59, 22.42], [-1.69, 2.39, 24.11], [-3.38, 1.2, 24.11], [-3.38, 4.78, 25.79], [-1.69, 3.58, 25.77], [-1.68, 2.35, 27.41], [-3.39, 1.15, 27.5], [-3.4, 4.67, 29.12], [-1.67, 3.59, 28.98], [-8.45, 2.12, 7.59], [-0.0, 1.12, 7.06], [-0.0, 4.78, 8.89], [-8.45, 3.61, 8.9], [-8.45, 2.38, 10.6], [-10.14, 1.19, 10.59], [0.0, 0.0, 12.28], [-8.45, 3.59, 12.28], [-8.45, 2.39, 13.97], [0.0, 1.2, 13.97], [0.0, 0.0, 15.66], [-8.45, 3.59, 15.66], [-8.45, 2.39, 17.35], [0.0, 1.2, 17.35], [0.0, 4.78, 19.04], [-8.45, 3.59, 19.04], [-8.45, 2.39, 20.73], [0.0, 1.2, 20.73], [0.0, 0.0, 22.42], [-8.45, 3.59, 22.42], [-8.45, 2.39, 24.11], [0.0, 1.2, 24.11], [-10.13, 4.78, 25.82], [-8.45, 3.6, 25.8], [-8.45, 2.43, 27.53], [-10.12, 1.22, 27.52], [-0.25, 0.22, 29.37], [-8.48, 3.78, 29.16], [-5.79, 3.13, 49.01], [-4.02, 2.42, 48.69], [-5.48, 4.65, 48.49], [-3.94, 0.52, 48.57], [-6.5, 0.53, 47.31], [-8.15, 0.07, 47.15], [-6.41, 2.49, 47.2], [-8.27, 3.15, 46.97], [-3.71, 0.76, 45.7], [-5.6, 0.1, 45.51], [-3.83, 2.46, 45.53], [-5.49, 2.9, 45.36], [-8.02, 2.91, 44.1], [-6.37, 2.47, 43.93], [-8.15, 0.11, 43.9], [-6.26, 0.76, 43.75], [-5.73, 3.15, 42.49], [-3.85, 2.5, 42.33], [-5.63, 0.07, 42.31], [-3.98, 0.52, 42.13], [-6.51, 0.52, 40.89], [-8.17, 0.07, 40.71], [-6.38, 2.49, 40.7], [-8.27, 3.15, 40.53], [-3.73, 0.76, 39.26], [-5.62, 0.11, 39.1], [-3.83, 2.47, 39.09], [-5.49, 2.91, 38.91], [-8.02, 2.91, 37.67], [-6.37, 2.47, 37.48], [-8.16, 0.11, 37.47], [-6.26, 0.76, 37.31], [-5.75, 3.15, 36.04], [-3.86, 2.47, 35.93], [-5.62, 0.07, 35.87], [-3.97, 0.5, 35.72], [-6.49, 0.52, 34.43], [-8.16, 0.12, 34.3], [-6.4, 2.5, 34.26], [-8.27, 3.22, 34.04], [-3.78, 0.69, 32.9], [-5.62, 0.05, 32.6], [-3.81, 2.4, 32.74], [-5.49, 2.83, 32.46], [-7.93, 2.99, 31.11], [-6.22, 2.45, 30.94], [-8.06, 0.21, 31.33], [-6.35, 0.78, 30.61], [-0.72, 3.13, 49.01], [-9.09, 2.42, 48.69], [-0.41, 4.65, 48.49], [-9.01, 0.52, 48.57], [-1.43, 0.53, 47.31], [-3.08, 0.07, 47.15], [-1.34, 2.49, 47.2], [-3.2, 3.15, 46.97], [-8.78, 0.76, 45.7], [-0.52, 0.1, 45.51], [-8.9, 2.46, 45.53], [-0.42, 2.9, 45.36], [-2.95, 2.91, 44.1], [-1.3, 2.47, 43.93], [-3.08, 0.11, 43.9], [-1.19, 0.76, 43.75], [-0.66, 3.15, 42.49], [-8.92, 2.5, 42.33], [-0.56, 0.07, 42.31], [-9.05, 0.52, 42.13], [-1.44, 0.52, 40.89], [-3.1, 0.07, 40.71], [-1.31, 2.49, 40.7], [-3.2, 3.15, 40.53], [-8.8, 0.76, 39.26], [-0.55, 0.11, 39.1], [-8.91, 2.47, 39.09], [-0.42, 2.91, 38.91], [-2.95, 2.91, 37.67], [-1.3, 2.47, 37.48], [-3.08, 0.11, 37.47], [-1.19, 0.76, 37.31], [-0.67, 3.16, 36.03], [-8.92, 2.52, 35.87], [-0.56, 0.08, 35.86], [-9.04, 0.54, 35.71], [-1.43, 0.52, 34.4], [-3.09, 4.81, 34.31], [-1.28, 2.52, 34.18], [-3.21, 3.11, 34.19], [-8.82, 0.87, 32.91], [-0.57, 0.17, 32.52], [-8.89, 2.55, 32.58], [-0.37, 2.99, 32.36], [-2.89, 2.82, 31.45], [-1.33, 2.43, 30.98], [-3.23, 0.1, 31.08], [-0.56, 0.94, 30.61]], "largest_force_eV_per_A": 0.051}, "run_times": ["structure search with the learned potential PET-MAD and D3 (180 atoms): 607 s on 16 vCPUs (AMD EPYC).", "r²SCAN+rVV10 potentials and edges of a bulk crystal in our DFT code, 2 runs (2 to 16 atoms): 4 to 5 s each on 16 vCPUs (AMD EPYC).", "HSE06 band edges of a bulk crystal in our DFT code, 2 runs (2 to 16 atoms): 8 to 12 s each on 16 vCPUs (Intel Xeon).", "r²SCAN+rVV10 relaxation of a slab in our DFT code, 5 runs (84 to 180 atoms): 57 to 957 s each on 16 vCPUs (AMD EPYC, Intel Xeon).", "r²SCAN+rVV10 single point of a slab in our DFT code, 5 runs (84 to 180 atoms): 39 to 330 s each on 16 vCPUs (AMD EPYC, Intel Xeon)."]}